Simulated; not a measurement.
{"property": "local vibrational modes of a defect", "host": "monoclinic HfO₂", "formula": "HfO2", "defect": "an interstitial B", "symbol": "B_i", "charge": "+1", "space_group_of_the_host": "P2_1/c", "series": ["Local modes of an interstitial atom in monoclinic HfO₂", "Local modes of B_i in monoclinic HfO₂, by charge", "Local modes of B_i(+1) across hosts"], "method": "Every value is calculated by DFT, and not measured, in the plane-wave PAW program VASP 6.6.1, and is in the meta-GGA r²SCAN unless it's under another method's name. The cell has 96 sites, on the lattice of r²SCAN in our DFT code, with one mean-value k-point, a cutoff of 500 eV and the PAW files B_GW, Hf_sv_GW and O_GW_new. Its charge has a uniform background, and its forces no correction for that. Each run began with a rough one in PBEsol, from neutral atoms, whose mismatch in charge can set off a BRMIX warning there. The form and spin that it starts from were the lowest at this charge in HSE06, in a search of many sites, shapes and spins in our DFT code, in which this charge is stable for some Fermi levels. That leaves out states whose carrier spreads into the host's bands. Such a search misses a lower form in about 4% of cases. r²SCAN relaxed that start, and moved the light atom (B#1) by ±0.02 Å along three axes. The other force constants began as the perfect supercell's in r²SCAN, with guessed springs for new bonds. Those that a local mode needs were then calculated, by further moves along it, until at least 95% of it lay along calculated moves. That analysis is by our own code. To compare methods, the screened hybrid HSE06 and the GGAs PBEsol and RPBE were each set to relax the defect in that cell, and to move it there along the highest of those modes, up to three (only the highest of a degenerate set), allowing for a small change in their shape. All keep that one lattice. Each method's own would change its values. There is no dispersion term, spin–orbit coupling, temperature or zero-point expansion of the lattice.", "lab_check": "For modes of heavier atoms, r²SCAN passed a check against 45 measured lines in semiconductors, with none in an oxide. It found no mode for one. Its harmonic values of the rest were 2.0% off on average and 9% at worst, and its changes between defects in one host were 8% off, with the right sign in 269 of the 270 that were over 3%. HSE06 was about 2% off, and PBEsol and RPBE 3 to 4% too low. Over both H and heavier atoms, 45 isotope shifts were 4.6% off. Most of the measured lines were read in abstracts, reviews and tables, and no mode in a gap of the host's bands was among them.", "known_error": "In 95 defects in oxides, nitrides and other crystals with wide gaps, a cell of about twice this size changed local modes by 0.5% on average and 2.6% at most, but for one that relaxed otherwise. A 2×2×2 k-mesh changed those of about 120 defects by 0.2% on average and 3% at most. Harder PAW files at 950 eV changed 115 defects' modes by 0.5% on average and 7% at most. Moving every atom changed three defects' by at most 0.2%. A mode near a band's edge can count as local in one cell and not in another, and one can be missed if it's weakly localised, above all in a gap, or if it lies mostly on a displaced neighbour. Under 1,000 cm⁻¹ HSE06's values, which come from its forces, are now and then rough. ", "definitions": "A local mode here lies outside the perfect crystal's phonon bands (over 1% above their top, or in a gap and 2.5% clear of them), and has at least 30% of its kinetic energy on the light atoms and their neighbours. The defect's other atoms may have modes of their own, which are given apart, and only where they were calculated and lie over 2% above the bands. The point group is that of the atoms within about 3 Å of the defect, to 0.05 Å. Modes that it makes degenerate are given as one, at their mean, since the cell's shape and its k-points can split them, and can lower the point group too. Wavenumbers are harmonic unless they're called anharmonic, and are for each element's commonest isotope. Whether a mode shows in infrared absorption or Raman scattering isn't calculated. A light atom's force constants and own wavenumbers are with every other atom held, along its three principal axes, and aren't lines of a spectrum. Its quartiles are those of the wavenumbers among which its kinetic energy along that axis is shared once all atoms move. Inside the host's bands these are rough, since they rest mostly on the perfect crystal's force constants, and are no sharp lines. A small v is a vacancy.", "structure_in_r²SCAN": {"shape": "One B lies between the sites, with 2 O at 1.41 to 1.43 Å and 3 Hf at 2.47 to 2.64 Å.", "point_group": "C1", "atoms_Å": {"B#1": "0.000 0.000 0.000", "O#2": "-0.495 -0.882 0.979", "O#3": "-0.736 1.223 0.033", "Hf#4": "1.197 -0.309 -2.142", "Hf#5": "-2.404 0.096 0.898", "Hf#6": "0.849 -2.488 0.266"}, "largest_force_left_eV/Å": 0.008}, "electrons_in_r²SCAN": {"net_spin_μB": 0, "least_gap_within_one_spin_at_the_k_point_eV": 2.83, "energies_of_other_net_spins_above_it_unrelaxed_eV": {"2 μB": 2.2}}, "top_of_the_host's_phonon_bands_in_r²SCAN": "820 cm⁻¹, from the force constants of a perfect cell of 144 sites. Those lack the long-range field of the longest longitudinal optical waves, which may lie higher, or in a gap. Without that field a gap among the optical bands can also close, and a mode in it then isn't listed.", "local_modes": [{"r²SCAN_wavenumber_cm⁻¹": 1063, "degeneracy": 1, "lies": "30% above the host's phonon bands", "shares_of_its_kinetic_energy": {"B#1": 0.66, "O#2": 0.25, "O#3": 0.08}, "moves_for_a_longest_of_1": {"B#1": "0.75 0.03 -0.66", "O#2": "-0.27 -0.24 0.36", "O#3": "-0.19 0.20 0.05"}, "changes_of_bonds_with_those_moves": {"B#1–O#2": 1.24, "B#1–O#3": 0.64, "B#1–Hf#4": -0.94, "B#1–Hf#5": 0.94, "B#1–Hf#6": -0.14}, "isotopes_in_r²SCAN": [{"change": "¹⁰B in place of ¹¹B at B#1", "wavenumber_cm⁻¹": 1098, "shift_cm⁻¹": 34.9}, {"change": "¹⁸O in place of ¹⁶O at O#2", "wavenumber_cm⁻¹": 1050, "shift_cm⁻¹": -13.6}], "by_method_cm⁻¹": {"r²SCAN": 1063, "HSE06": 1089, "PBEsol": 1038, "RPBE": 1043}, "methods'_range_as_%_of_their_mean": 4.8}, {"r²SCAN_wavenumber_cm⁻¹": 999, "degeneracy": 1, "lies": "22% above the host's phonon bands", "motion": "B#1 moves to and fro between O#2 and O#3, lengthening one distance as it shortens the other: an asymmetric stretch.", "shares_of_its_kinetic_energy": {"B#1": 0.68, "O#3": 0.2, "O#2": 0.08}, "moves_for_a_longest_of_1": {"B#1": "0.26 -0.94 0.21", "O#2": "0.07 0.21 -0.18", "O#3": "-0.22 0.39 0.00"}, "changes_of_bonds_with_those_moves": {"B#1–O#2": -0.93, "B#1–O#3": 1.39, "B#1–Hf#5": 0.21, "B#1–Hf#6": -1.0}, "isotopes_in_r²SCAN": [{"change": "¹⁰B in place of ¹¹B at B#1", "wavenumber_cm⁻¹": 1032, "shift_cm⁻¹": 33.5}, {"change": "¹⁸O in place of ¹⁶O at O#3", "wavenumber_cm⁻¹": 987, "shift_cm⁻¹": -11.5}], "by_method_cm⁻¹": {"r²SCAN": 999, "HSE06": 1037, "PBEsol": 1010, "RPBE": 989}, "methods'_range_as_%_of_their_mean": 4.8}], "light_atoms_in_r²SCAN": [{"atom": "B#1", "neighbours_Å": {"O#2": 1.408, "O#3": 1.428, "Hf#4": 2.473, "Hf#5": 2.568, "Hf#6": 2.642}, "principal_axes": [{"axis": "0.81 -0.18 -0.56", "force_constant_eV/Å²": 34.1, "own_wavenumber_cm⁻¹": 917, "quartiles_cm⁻¹": [600, 1060, 1060]}, {"axis": "0.03 -0.94 0.34", "force_constant_eV/Å²": 29.0, "own_wavenumber_cm⁻¹": 846, "quartiles_cm⁻¹": [370, 1000, 1000]}, {"axis": "0.59 0.29 0.75", "force_constant_eV/Å²": 9.53, "own_wavenumber_cm⁻¹": 485, "quartiles_cm⁻¹": [330, 470, 600]}]}], "bonds_by_method_Å": {"mean from B#1 to O#2 and O#3": {"r²SCAN": 1.418, "HSE06": 1.412, "PBEsol": 1.42, "RPBE": 1.426}}, "host_crystal": {"primitive_cell_Å": ["5.1136 0.0000 -0.0068", "0.0000 5.1816 0.0000", "-0.8647 0.0000 5.2237"], "supercell_matrices": {"96 sites": [[0, 0, -2], [2, 0, 1], [-1, -2, 0]]}}, "run_times": ["r²SCAN relaxation, force constants and local modes, in VASP, in the small cell (97 atoms): 4,827 s on 16 vCPUs (Intel Xeon).", "HSE06 relaxation and displacements, in VASP, in the small cell (97 atoms): 3,877 s on 32 vCPUs (AMD EPYC).", "PBEsol relaxation and displacements, in VASP, in the small cell (97 atoms): 1,096 s on 16 vCPUs (AMD EPYC).", "RPBE relaxation and displacements, in VASP, in the small cell (97 atoms): 1,425 s on 16 vCPUs (AMD EPYC).", "r²SCAN single point at another spin, in VASP, in the small cell (97 atoms): 164 s on 32 vCPUs (AMD EPYC)."]}